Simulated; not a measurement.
{"material": "Pm-3m NiAl(110) on Fm-3m MgO(100)", "family": "metals on semiconductors and insulators", "design": {"substrate": "MgO", "film": "NiAl", "fit": 1}, "method": "One abrupt interface between two stoichiometric slabs in vacuum, at 0 K, with the film strained to the substrate. Indices are on the axes of each space group's standard setting. Each crystal was relaxed beforehand in r²SCAN+rVV10 in VASP. The learned potential PET-MAD ranked its faces and endings, and with D3 chose the arrangement, and but for magnetic metals and some other magnets set the film's thinning and inner displacements and each slab's far face, which DFT holds as they are. r²SCAN+rVV10 in our DFT code (PAW, 480 eV, dipole correction) relaxed up to 6 Å on each side of the interface, and the same atoms of each slab alone, for up to three pairs of endings. The values are those of the pair with the highest work of separation less the cost of its two cuts, which is the potential's less what the bare slabs gain in DFT. Band edges are those of the unstrained bulk crystals in HSE06, plus any spin–orbit shift from r²SCAN in VASP, lined up by the atoms' potentials in each slab's middle, and followed to the interface along any field there.", "check_against_measurements": {"summary": "The barriers were compared with published measurements on 249 pairs, whatever face was measured and with a pair's two barriers related by its measured gap, and were 0.45 eV off for electrons and 0.53 for holes (root mean square), with the largest misses on wide gaps. Their differences between two substrates under one metal beat predicting none, though for electrons only narrowly without the gaps of over 5 eV, but those between two metals on one substrate didn't: they were 0.44 eV off against 0.38, though 70% of those measured at 0.2 eV or more had the right sign. The works were compared with those of 62 pairs, mostly from liquid drops on ceramics or glass and then raised by 28% (the median by which the solid metals' calculated surface energies exceed their liquids' measured surface tensions), and were 0.76 J/m² too high on average, most of all on nitrides, SiC and diamond, and their differences were worse than predicting none (1.04 against 0.54 J/m²). The dipole is unchecked. Where two metals' barriers were calculated to differ by 0.65 eV or more, the measured difference was typically a third of that, so a ranking of metals is the calculation's, and may not hold in real contacts. The 25 electron barriers that were calculated at 0.6 eV or less, with 1.5 eV or more for holes, were 0.5 eV too low on average. About a fifth of the library was added after this comparison: most of its magnets, ordered alloys and semimetals, every crystal of over 24 atoms, and those with Pr, Nd or a noble gas. Eleven electron barriers with those metals, seven of them Cr's, were then 0.77 eV off, or 0.43 without Cr on BN, which was 2.2 eV too low. Three more were stopped unfinished.", "properties": {"electron barrier": {"bar": "missed, with an error in a change of substrate of 0.63 eV, against a bar of 0.40 and 1.31 for predicting no change", "least_change_taken_as_resolved": "0.65 eV"}, "hole barrier": {"bar": "missed, with an error in a change of substrate of 0.80 eV, against a bar of 0.40 and 1.71 for predicting no change", "least_change_taken_as_resolved": "0.8 eV"}}, "failed": {"a barrier's change between two metals on one substrate": "an error of 0.44 eV, against a bar of 0.40 and 0.38 for predicting no change", "work of separation": "an error in a change of 1.04 J/m², against a bar of 0.45 and 0.54 for predicting no change"}}, "known_limit": "Against measurements of liquid metals on crystals with a gap, this method's works of separation did worse than predicting no change. They are those of ideal, clean faces, and can be many times the measured ones, above all on diamond, SiC and nitrides. Our DFT code often warns that a k-mesh, which is shifted off Γ, lacks the crystal's symmetry. For 107 bulk crystals with that warning, the HSE06 gaps were within 0.1 eV of VASP's. Its effect on the slabs is untested.", "warnings": ["Nothing tests how far the two crystals would react in time, or whether this interface could be grown. Other faces, endings or oxygen contents can give very different values."], "substrate": {"formula": "MgO", "space_group": "Fm-3m", "lattice_lengths_A": [4.185, 4.185, 4.185], "face": "(100)", "cells_in_the_ending": 1, "outer_planes_before_relaxing": "MgO, MgO at 2.1 Å", "on_the_relaxed_bare_face": "each element's outermost atom lies at a depth of 0.0 Å for O and 0.0 Å for Mg", "hse06_gap_eV": 6.69, "r2scan_rvv10_gap_without_spin_orbit_coupling_eV": 5.78, "spin_orbit_coupling_included": false, "bare_ionisation_energy_eV": 6.3, "bare_electron_affinity_eV": -0.39}, "film": {"formula": "NiAl", "space_group": "Pm-3m", "lattice_lengths_A": [2.857, 2.857, 2.857], "face": "(110)", "cells_in_the_ending": 1, "outer_planes_before_relaxing": "NiAl, NiAl at 2.0 Å", "on_the_relaxed_bare_face": "each element's outermost atom lies at a depth of 0.0 Å for Al and 0.2 Å for Ni", "note": "The lattice lengths are the unstrained crystal's, and the bare levels the strained film's.", "bare_work_function_eV": 4.86}, "fit": "3 cells of NiAl(110) on 4 of MgO(100), with [1-10] along [001], in 35.0 Å² and 108 atoms; the film is strained by +3.6% and −2.4% in the plane and +0.7% along its normal", "values": {"electron_barrier_eV": 3.32, "hole_barrier_eV": 3.37, "work_of_separation_J_per_m2": 0.68, "shortest_distance_across_A": 1.95, "interface_dipole_eV": 1.93}, "standard_errors": {}, "definitions": {"electron_barrier_eV": "The substrate's conduction edge less the Fermi level.", "hole_barrier_eV": "The Fermi level less the substrate's valence edge.", "work_of_separation_J_per_m2": "The energy to part the interface into two relaxed slabs, with the film still strained.", "shortest_distance_across_A": "The shortest distance between an atom of the substrate and one of the film.", "interface_dipole_eV": "How far joining raises the film's levels against the substrate's, from where a common vacuum level puts them."}, "search": ["the learned potential PET-MAD, with D3's dispersion, relaxed 32 placings, and has a work of separation of 0.86 J/m² for this one", "MgO ends, before relaxing and in one cell of its face, in MgO, MgO at 2.1 Å", "NiAl ends, before relaxing and in one cell of its face, in NiAl, NiAl at 2.0 Å"], "other_endings": [], "bonding": "shortest distance across 1.95 Å (Al–O, the film's atom first); contacts within 1.17 times their covalent radii and 0.7 Å of both atoms' shortest: Al–O 2.9 per nm² at 1.95 Å, Ni–Mg 2.9 per nm² at 2.99 Å, Al–Mg 5.7 per nm² at 3.05 Å", "structure": {"cell_A": [[2.959, 2.959, 0.0], [-5.918, 5.918, 0.0], [0.0, 0.0, 43.2]], "symbols": "Mg O Mg O Mg O Mg O Mg O Mg O Mg O Mg O Mg O Mg O Mg O Mg O Mg O Mg O Mg O Mg O Mg O Mg O Mg O Mg O Mg O Mg O Mg O Mg O Mg O Mg O Mg O Mg O Mg O Mg O Mg O Mg O Mg O Mg O Mg O Mg O Ni Al Ni Al Ni Al Ni Al Ni Al Ni Al Ni Al Ni Al Ni Al Ni Al Ni Al Ni Al Ni Al Ni Al Ni Al Ni Al Ni Al Ni Al", "substrate_atoms": 72, "positions_from_the_learned_potential_A": [[-0.0, 5.92, 6.75], [-1.48, 4.44, 6.73], [-1.48, 4.44, 8.84], [-0.0, 5.92, 8.86], [-0.0, 5.92, 10.93], [-1.48, 4.44, 10.95], [-1.48, 4.44, 13.03], [-2.96, 5.92, 13.03], [-2.96, 2.96, 15.12], [-1.48, 4.44, 15.12], [-1.48, 4.44, 17.22], [-0.0, 2.96, 17.22], [-0.0, 5.92, 19.32], [-1.48, 4.44, 19.29], [-1.47, 4.44, 21.42], [-2.98, 2.98, 21.39], [-2.93, 2.93, 23.51], [-1.48, 4.45, 23.44], [-2.96, 5.92, 6.75], [-1.48, 7.4, 6.73], [-1.48, 7.4, 8.84], [-2.96, 5.92, 8.86], [-2.96, 5.92, 10.93], [-1.48, 7.4, 10.95], [-1.48, 7.4, 13.03], [-2.96, 8.88, 13.03], [-2.96, 5.92, 15.12], [-1.48, 7.4, 15.12], [-1.48, 7.4, 17.22], [-0.0, 5.92, 17.22], [-2.96, 5.92, 19.33], [-1.48, 7.4, 19.3], [-4.44, 4.44, 21.4], [-2.96, 5.92, 21.42], [-2.96, 5.92, 23.62], [-4.43, 4.44, 23.73], [2.96, 2.96, 6.75], [1.48, 1.48, 6.73], [1.48, 1.48, 8.84], [2.96, 2.96, 8.86], [2.96, 2.96, 10.93], [1.48, 1.48, 10.95], [1.48, 1.48, 13.03], [0.0, 2.96, 13.03], [0.0, 0.0, 15.12], [1.48, 1.48, 15.12], [1.48, 1.48, 17.22], [-2.96, 5.92, 17.22], [-5.92, 5.92, 19.32], [-4.43, 7.39, 19.29], [1.48, 1.49, 21.42], [-5.89, 5.9, 21.39], [-0.03, 0.03, 23.51], [-4.43, 7.39, 23.44], [-0.0, 2.96, 6.75], [1.48, 4.44, 6.73], [1.48, 4.44, 8.84], [-0.0, 2.96, 8.86], [-0.0, 2.96, 10.93], [1.48, 4.44, 10.95], [-1.48, 1.48, 13.03], [-2.96, 2.96, 13.03], [-0.0, 2.96, 15.12], [-1.48, 1.48, 15.12], [-1.48, 1.48, 17.22], [-0.0, 0.0, 17.22], [0.0, 2.96, 19.32], [-1.48, 1.48, 19.29], [-1.48, 1.48, 21.41], [0.0, 2.96, 21.37], [0.0, 2.96, 23.61], [-1.48, 1.48, 23.44], [-5.41, 5.43, 36.35], [1.0, 1.98, 36.47], [-3.93, 6.9, 34.35], [-0.48, 0.49, 34.41], [-5.42, 5.42, 32.37], [1.0, 1.97, 32.36], [-3.92, 6.89, 30.32], [-0.47, 0.48, 30.34], [-5.38, 5.39, 28.3], [1.02, 1.95, 28.33], [-3.94, 6.91, 26.28], [-0.5, 0.51, 26.39], [-1.46, 1.48, 36.35], [-0.97, 3.95, 36.47], [0.01, 2.96, 34.35], [-2.45, 2.47, 34.41], [-1.47, 1.47, 32.37], [-0.98, 3.94, 32.36], [0.01, 2.96, 30.33], [-2.47, 2.48, 30.34], [-1.47, 1.48, 28.39], [-1.0, 3.97, 28.33], [0.01, 2.96, 26.46], [-2.44, 2.45, 26.39], [-3.44, 3.46, 36.35], [-2.94, 5.92, 36.47], [-1.96, 4.93, 34.35], [-4.43, 4.44, 34.41], [-3.44, 3.45, 32.37], [-2.95, 5.91, 32.36], [-1.98, 4.94, 30.32], [-4.43, 4.44, 30.34], [-3.48, 3.48, 28.3], [-2.95, 5.92, 28.23], [-1.96, 4.93, 26.28], [-4.43, 4.44, 25.82]], "relaxed_positions_A": [[-0.0, 5.92, 6.75], [-1.48, 4.44, 6.73], [-1.48, 4.44, 8.84], [-0.0, 5.92, 8.86], [-0.0, 5.92, 10.93], [-1.48, 4.44, 10.95], [-1.48, 4.44, 13.03], [-2.96, 5.92, 13.03], [-2.96, 2.96, 15.12], [-1.48, 4.44, 15.12], [-1.48, 4.44, 17.22], [0.0, 2.96, 17.22], [0.0, 5.92, 19.31], [-1.48, 4.44, 19.32], [-1.48, 4.44, 21.43], [-2.99, 2.99, 21.42], [-2.92, 2.92, 23.51], [-1.49, 4.45, 23.46], [-2.96, 5.92, 6.75], [-1.48, 7.4, 6.73], [-1.48, 7.4, 8.84], [-2.96, 5.92, 8.86], [-2.96, 5.92, 10.93], [-1.48, 7.4, 10.95], [-1.48, 7.4, 13.03], [-2.96, 8.88, 13.03], [-2.96, 5.92, 15.12], [-1.48, 7.4, 15.12], [-1.48, 7.4, 17.22], [0.0, 5.92, 17.22], [-2.96, 5.92, 19.31], [-1.48, 7.4, 19.31], [-4.44, 4.44, 21.37], [-2.96, 5.92, 21.45], [-2.96, 5.92, 23.62], [-4.44, 4.44, 23.9], [2.96, 2.96, 6.75], [1.48, 1.48, 6.73], [1.48, 1.48, 8.84], [2.96, 2.96, 8.86], [2.96, 2.96, 10.93], [1.48, 1.48, 10.95], [1.48, 1.48, 13.03], [0.0, 2.96, 13.03], [0.0, 0.0, 15.12], [1.48, 1.48, 15.12], [1.48, 1.48, 17.22], [-2.96, 5.92, 17.22], [-5.92, 5.92, 19.31], [-4.43, 7.39, 19.32], [1.48, 1.48, 21.43], [-5.89, 5.89, 21.42], [-0.04, 0.04, 23.51], [-4.42, 7.38, 23.46], [-0.0, 2.96, 6.75], [1.48, 4.44, 6.73], [1.48, 4.44, 8.84], [-0.0, 2.96, 8.86], [-0.0, 2.96, 10.93], [1.48, 4.44, 10.95], [-1.48, 1.48, 13.03], [-2.96, 2.96, 13.03], [0.0, 2.96, 15.12], [-1.48, 1.48, 15.12], [-1.48, 1.48, 17.22], [0.0, 0.0, 17.22], [0.0, 2.96, 19.32], [-1.48, 1.48, 19.32], [-1.48, 1.48, 21.42], [0.0, 2.96, 21.4], [0.0, 2.96, 23.61], [-1.48, 1.48, 23.48], [-5.41, 5.43, 36.49], [1.0, 1.98, 36.61], [-3.94, 6.9, 34.49], [-0.49, 0.49, 34.55], [-5.42, 5.42, 32.51], [0.99, 1.97, 32.5], [-3.93, 6.89, 30.47], [-0.48, 0.48, 30.48], [-5.38, 5.38, 28.43], [1.02, 1.95, 28.47], [-3.93, 6.89, 26.45], [-0.5, 0.5, 26.49], [-1.47, 1.48, 36.49], [-0.98, 3.95, 36.61], [0.01, 2.96, 34.49], [-2.46, 2.47, 34.55], [-1.48, 1.48, 32.51], [-0.98, 3.94, 32.5], [0.0, 2.96, 30.46], [-2.47, 2.48, 30.48], [-1.47, 1.48, 28.5], [-1.0, 3.97, 28.47], [0.01, 2.96, 26.59], [-2.45, 2.45, 26.49], [-3.44, 3.46, 36.49], [-2.95, 5.92, 36.61], [-1.97, 4.93, 34.49], [-4.43, 4.44, 34.55], [-3.45, 3.45, 32.51], [-2.96, 5.91, 32.5], [-1.98, 4.94, 30.47], [-4.43, 4.44, 30.48], [-3.49, 3.49, 28.43], [-2.95, 5.92, 28.4], [-1.98, 4.94, 26.45], [-4.43, 4.44, 25.85]], "largest_force_eV_per_A": 0.022}, "run_times": ["structure search with the learned potential PET-MAD and D3 (108 atoms): 120 s on 16 vCPUs (AMD EPYC).", "r²SCAN+rVV10 potentials and edges of a bulk crystal in our DFT code (2 atoms): 6 s on 16 vCPUs (Intel Xeon).", "HSE06 band edges of a bulk crystal in our DFT code (2 atoms): 4 s on 16 vCPUs (AMD EPYC).", "r²SCAN+rVV10 relaxation of a slab in our DFT code, 3 runs (36 to 108 atoms): 47 to 203 s each on 16 vCPUs (AMD EPYC, Intel Xeon).", "r²SCAN+rVV10 single point of a slab in our DFT code, 3 runs (36 to 108 atoms): 26 to 149 s each on 16 vCPUs (AMD EPYC)."]}